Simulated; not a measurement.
{"reaction": "MoH2Cp2 + cyclo[OSiH2OSiH2] → MoH(OSiH2OSiH3)Cp2", "site": "cyclo[OSiH2OSiH2] stands for a siloxane ring of two Si. The surface is silica.", "what": "Exchange, which opens the ring. It breaks Mo–H and Si–O, and makes Mo–O and Si–H.", "abbreviations": {"Cp": "cyclopentadienyl, C5H5"}, "about": "In area-selective deposition, unwanted growth often starts at a few sites or flaws of the surface that should stay bare. This is one first reaction at such a site, of a precursor, a fragment of one, an inhibitor, a co-reactant or a by-product. The second reactant is a small molecule that stands for one site of a surface, and its other groups only cap the bonds that would go on into the solid. It's free in the gas, so it lacks the solid's stiffness, crowding and neighbouring sites, and a cap that bends round and binds can set a value or a trend. Each molecule is taken as a monomer, though some dimerise, as many of Al's do. The entropies and rates are those of two free molecules, so they don't give a chance of sticking to a surface. The reaction was listed by rule, so the same pair may react faster in another way, and its molecules may never have been made. A complex may be held by a cap, and needn't be the lowest. Formulas show which atoms were joined at the start, and no multiple bonds.", "method": {"program": "PySCF 2.15.1, in Gaussian basis sets with density fitting. Elements beyond Kr have scalar-relativistic core potentials, and lighter ones no relativity.", "search": "The learned potential OrbMol-v2 searched each molecule's shapes, conformers and spins. It sought the path from random guesses with the bonds half made, and by drawing the free molecules together, and followed each saddle down on both sides. Isomers of one complex are taken to interconvert freely.", "structures": "The lowest few forms of each molecule and the lowest path's saddles were relaxed in ωB97X-D3(BJ), in def2-TZVP with def2-SVP on C and H. So were that path's intermediates, and the reactants' complex and the deepest one where the potential binds them by over 34 kJ/mol, in one whole spin. That functional also gave the harmonic vibrations (by finite differences), the dipoles, the Mayer bond orders and the Hirshfeld charges, whose free atoms are spherical, spin-restricted Hartree–Fock ones.", "energies": "Single points on those structures in def2-TZVPD, with no counterpoise correction. ωB97M-V is the main method, and each molecule has the spin that is lowest in it. Open shells are unrestricted, and so is a singlet saddle, pair's complex or molecule with a partly filled d shell, where ωB97X-D3(BJ) finds that lower. Those states were tested for stability only in that functional, from which the others start. The d⁰ molecules of Cr, Ru and Os were tested too, unless a doubt says otherwise, but are taken as open shells only where all four functionals prefer that by 8 kJ/mol or more, since exact exchange favours it. Other singlet molecules are restricted and untested. r²SCAN has no exact exchange, and usually puts barriers too low. Spin–orbit coupling is left out, but for the levels of free O, OH and halogen atoms, which are from separate first-order PBE0 runs in our DFT code.", "thermal_terms": "Ideal gases at 1 bar, of rigid rotors with unscaled harmonic vibrations, each in one conformer. The entropy of modes under about 100 cm⁻¹ is damped by Grimme's formula. All the methods share these terms.", "rates": "Transition-state theory from the free reactants over each saddle, with Eckart's tunnelling. That is in series with their meeting, as hard spheres 5 Å across, and with the products' parting, by detailed balance with such a meeting (or for a single product, with its falling apart at kT/h). They're forward rates, in the limit of high pressure, with any complex in a steady state. An error of 10 kJ/mol changes one eightfold at 300 °C. The shared entropies' error can be tenfold too, and isn't in the spread."}, "known_errors": ["Against measurements on small molecules, ωB97M-V missed three of our five marks. Its reaction enthalpies are off by 7 kJ/mol on average (8%) in 27 cases with no transition metal, which passed, and by 20 (24%) in 14 with one, which missed. Its 16 rates of abstraction are off threefold on average, which passed. Its 12 other rates are off twentyfold, and their changes between like cases by 106%, which missed. The worst are its only two of transition metals: Ti(NMe2)4 with NH3 is ten million times too slow, for no known reason, and Fe(CO)4 with H2, which changes spin, 20,000 times too fast. Its 20 activation energies are off by 7 kJ/mol (42%), which missed. In that order CCSD(T), which lacks that Ti case, is off by 6%, 16%, elevenfold, eightfold and 21%. Four more cases have no calculated rate. Nearly all the rates are of silanes and germanes, and none is of Mo, W, Ru, Rh or Ir, nor of an exchange between centres, a silylation, an addition to an oxo or a transfer of O.", "In 47 random cases with a rate, most of them small, a separate search from other random starts gave one over ten times higher in 1 (2%), by 300,000 times, and over ten times lower in 2.", "DFT refines only the potential's lowest saddle for a stage, unless that fails. ", "No site's model was checked against a measurement on a surface. So a small difference between two sites may be chance."], "molecules": {"MoH2Cp2": {"spin": "singlet", "reacting_bonds": ["Mo–H 1.67 Å, order 0.84"], "charges_e": ["Mo +0.35"], "dipole_D": 1.38, "symmetry_number": 2}, "cyclo[OSiH2OSiH2]": {"spin": "singlet", "reacting_bonds": ["Si–O 1.68 Å, order 1.06"], "charges_e": ["Si +0.50"], "dipole_D": 0.0, "symmetry_number": 4}, "MoH(OSiH2OSiH3)Cp2": {"spin": "singlet", "reacting_bonds": ["Mo–O 2.07 Å, order 0.63", "Si–H 1.49 Å, order 0.94"], "charges_e": ["Mo +0.51", "Si +0.38"], "dipole_D": 4.93, "symmetry_number": 1}}, "the_parted_bond_in_the_product": "Mo–H 4.38 Å, order 0.00", "reaction_enthalpy_at_298_K_kJ_mol": {"ωB97M-V": -24.3, "PW6B95-D3(BJ)": -26.4, "PBE0-D3(BJ)": -24.5, "r²SCAN-D4": -31.7, "range": "7.4 kJ/mol, 28% of their mean size", "signs": "agree"}, "of_which_zero_point_kJ_mol": 4.5, "reaction_entropy_at_298_K_J_mol_K": -140.4, "ωB97M-V_reaction_free_energy_at_1_bar_kJ_mol": {"100 °C": 29.1, "200 °C": 44.6, "300 °C": 60.1, "400 °C": 75.5}, "paths": [{"whole_spin": "singlet", "tries": 256, "path": "The lowest found. A lower one may exist.", "stages": [{"saddle_between": "the reactants' complex and the product, by descents in DFT", "imaginary_mode_cm-1": "316i", "enthalpy_over_the_free_reactants_at_298_K_kJ_mol": {"ωB97M-V": 149.1, "PW6B95-D3(BJ)": 136.0, "PBE0-D3(BJ)": 144.3, "r²SCAN-D4": 137.7, "range": "13.1 kJ/mol, 9% of their mean size", "signs": "agree"}, "of_which_zero_point_kJ_mol": 0.9, "entropy_at_298_K_J_mol_K": -153.0, "parting": ["Mo–H 2.17 Å, order 0.23", "Si–O 2.55 Å, order 0.16"], "forming": ["Mo–O 2.73 Å, order 0.20", "Si–H 1.51 Å, order 0.71"], "other_bonds_between_the_two": ["Mo–Si 3.50 Å, order 0.14"], "charge_on_the_first_reactants_atoms_e": 0.54, "structure_Å": "Mo 0.00 0.00 0.00; C 1.24 -0.77 1.82; H 1.08 -0.35 2.81; C 2.13 -0.25 0.84; H 2.83 0.58 0.99; C 1.95 -1.00 -0.36; H 2.53 -0.88 -1.28; C 0.96 -2.00 -0.09; H 0.64 -2.79 -0.77; C 0.51 -1.84 1.26; H -0.26 -2.42 1.78; C -0.35 0.35 -2.16; H 0.45 0.44 -2.89; C -1.03 -0.85 -1.78; H -0.84 -1.84 -2.18; C -2.08 -0.51 -0.86; H -2.74 -1.19 -0.33; C -2.05 0.89 -0.69; H -2.64 1.43 0.04; C -0.99 1.44 -1.48; H -0.74 2.49 -1.56; H -0.01 1.65 1.40; H 0.93 1.33 -0.24; O -0.78 1.24 3.93; Si -0.71 2.22 2.61; H -1.98 2.85 2.16; H 0.21 3.33 2.99; O -1.90 0.05 1.97; Si -1.71 -0.10 3.53; H -2.96 -0.06 4.36; H -0.93 -1.30 3.99"}]}], "rates": {"°C": [100, 200, 300, 400], "log10_rate_constant_cm3_per_molecule_and_s": {"ωB97M-V": [-35.4, -30.9, -27.9, -25.8], "PW6B95-D3(BJ)": [-33.5, -29.4, -26.7, -24.8], "PBE0-D3(BJ)": [-34.7, -30.3, -27.5, -25.4], "r²SCAN-D4": [-33.8, -29.6, -26.9, -24.9], "range": [1.9, 1.5, 1.2, 1.0]}, "ωB97M-V_log10_chance_per_collision": [-25.8, -21.3, -18.4, -16.4], "ωB97M-V_limited_at_300_°C_by": "a saddle", "ωB97M-V_tunnelling_factor_at_the_highest_saddle": [1.1, 1.0, 1.0, 1.0]}, "run_times": ["search over shapes, conformers and spins, with the learned potential OrbMol-v2, 2 runs (8 to 23 atoms): 16 to 127 s each on 4 vCPUs (AMD EPYC, Intel Xeon).", "ωB97X-D3(BJ) relaxations and vibrations, and single points in four functionals, in PySCF, 2 runs (8 to 23 atoms): 87 to 2,501 s each on 8 vCPUs (AMD EPYC).", "search over shapes, conformers and spins, with the learned potential OrbMol-v2 (31 atoms): 246 s on 16 vCPUs (Intel Xeon).", "ωB97X-D3(BJ) relaxations and vibrations, and single points in four functionals, in PySCF (31 atoms): 7,191 s on 16 vCPUs (AMD EPYC).", "search for a reaction's path, with the learned potential OrbMol-v2, 2 runs (31 atoms): 1,687 to 2,818 s each on 16 vCPUs (AMD EPYC, Intel Xeon).", "ωB97X-D3(BJ) saddle search and vibrations, and single points in four functionals, in PySCF (31 atoms): 13,460 s on 16 vCPUs (AMD EPYC)."]}